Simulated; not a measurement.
{"material": "amorphous Al₅₄Sr₂₉Si₁₇ oxide", "family": "silicate, aluminate and oxynitride glasses", "design": {"Al": 54, "Mg": 0, "Sr": 29, "La": 0, "Y": 0, "Sc": 0, "Ta": 0, "Ti": 0, "nitrogen": 0}, "nominal_atomic_percent": {"Al": 22.13, "Sr": 11.88, "Si": 6.97, "O": 59.02}, "method": "One small cell of this glass, which a learned potential quenched from the melt. r²SCAN in the DFT code relaxed the atoms without spin, in a cell whose volume the potential had set, and HSE06 was run on the result. A gap lies between a cell's highest filled and lowest empty levels at Γ, so tail and defect states count. The formation energy is from the elements' crystals and O₂ and N₂ molecules, with no correction. The quench is many orders of magnitude faster than any real melt's, and the glass has no hydrogen or pores, so a deposited film may be denser or lighter. This composition may crystallise or unmix when it is really melted.", "check_against_measurements": "None of these values has been checked against measurements.", "atoms_in_the_cell": {"Al": 18, "O": 47, "Si": 5, "Sr": 10}, "shows_crystalline_order": false, "formation_energy_ev_per_atom": -3.183, "r2scan_gap_ev": 3.759, "hse06_gap_ev": 4.773, "relaxation": {"converged": true, "steps": 7, "energy_change_ev": -0.093, "largest_force_left_ev_per_angstrom": 0.03}, "structure_from_the_learned_potential": {"cubic_cell_side_angstrom": 10.419, "positions_angstrom": {"Al": [[5.312, 5.096, 0.29], [6.269, 3.447, 8.187], [9.437, 2.981, 7.035], [4.011, 8.311, 7.601], [1.157, 7.477, 8.32], [0.016, 6.193, 2.323], [6.466, 2.978, 1.245], [1.986, 5.182, 0.113], [4.922, 1.185, 2.456], [9.168, 10.392, 5.553], [8.555, 8.36, 8.063], [6.34, 6.352, 7.331], [1.032, 2.341, 9.567], [8.472, 4.088, 3.091], [6.248, 8.001, 9.815], [4.763, 1.129, 6.538], [7.6, 6.672, 1.782], [0.802, 4.303, 4.726]], "O": [[4.651, 9.886, 7.173], [4.927, 7.411, 2.719], [2.401, 1.956, 8.535], [8.413, 9.06, 6.44], [8.064, 3.098, 4.5], [5.366, 1.602, 0.836], [10.186, 7.486, 3.539], [5.402, 7.533, 8.351], [3.696, 5.364, 10.175], [8.012, 6.655, 7.943], [8.14, 0.41, 4.198], [10.3, 3.117, 8.552], [3.978, 3.471, 5.201], [7.667, 5.651, 3.202], [6.514, 6.477, 0.318], [3.623, 7.259, 6.24], [7.871, 3.47, 7.611], [6.124, 1.215, 5.463], [10.192, 4.677, 3.283], [8.209, 3.313, 1.549], [1.425, 3.546, 0.406], [5.216, 9.952, 2.918], [7.601, 8.982, 9.401], [7.297, 8.405, 2.085], [6.353, 3.807, 9.941], [5.141, 8.872, 0.496], [10.196, 8.489, 8.682], [0.984, 9.514, 2.315], [5.132, 2.156, 7.889], [3.195, 1.095, 5.687], [0.271, 9.807, 4.894], [1.548, 6.143, 1.53], [9.661, 1.31, 6.522], [10.145, 4.289, 6.055], [1.003, 7.348, 6.532], [6.5, 6.746, 5.663], [6.305, 2.076, 3.043], [9.213, 6.506, 1.108], [2.174, 8.105, 4.212], [5.476, 4.346, 1.844], [1.515, 2.761, 4.398], [5.469, 4.885, 7.6], [0.533, 0.883, 10.406], [2.581, 8.539, 8.591], [2.051, 5.53, 4.932], [3.394, 1.712, 3.087], [1.231, 5.925, 9.101]], "Si": [[0.737, 8.8, 3.737], [5.686, 8.661, 2.062], [3.076, 2.307, 4.592], [7.2, 1.734, 4.359], [2.206, 7.042, 5.478]], "Sr": [[0.986, 1.758, 2.178], [1.346, 0.192, 7.23], [9.554, 9.4, 0.501], [6.181, 9.04, 5.127], [4.153, 0.632, 9.523], [5.229, 5.307, 4.102], [8.937, 4.786, 9.615], [8.925, 6.431, 5.503], [2.87, 8.045, 1.497], [3.148, 4.162, 7.555]]}}, "structure_relaxed_by_dft": {"cubic_cell_side_angstrom": 10.419, "positions_angstrom": {"Al": [[5.311, 5.089, 0.285], [6.279, 3.45, 8.179], [9.45, 2.963, 7.052], [4.002, 8.305, 7.593], [1.15, 7.47, 8.343], [0.017, 6.184, 2.332], [6.465, 3.0, 1.236], [1.997, 5.171, 0.131], [4.943, 1.208, 2.465], [9.157, 10.391, 5.559], [8.553, 8.357, 8.064], [6.334, 6.349, 7.324], [1.022, 2.306, 9.58], [8.446, 4.1, 3.077], [6.249, 7.99, 9.808], [4.784, 1.134, 6.528], [7.608, 6.671, 1.77], [0.785, 4.301, 4.729]], "O": [[4.65, 9.881, 7.148], [4.934, 7.423, 2.715], [2.384, 1.874, 8.554], [8.398, 9.048, 6.433], [8.079, 3.114, 4.498], [5.363, 1.614, 0.836], [10.194, 7.463, 3.561], [5.4, 7.541, 8.339], [3.7, 5.419, 10.196], [8.006, 6.65, 7.932], [8.152, 0.432, 4.191], [10.312, 3.11, 8.565], [4.006, 3.49, 5.165], [7.65, 5.67, 3.206], [6.512, 6.471, 0.317], [3.612, 7.235, 6.242], [7.873, 3.461, 7.589], [6.162, 1.227, 5.483], [10.178, 4.653, 3.272], [8.207, 3.336, 1.531], [1.461, 3.525, 0.393], [5.216, 9.962, 2.896], [7.6, 8.979, 9.405], [7.294, 8.413, 2.055], [6.345, 3.798, 9.938], [5.135, 8.875, 0.485], [10.193, 8.498, 8.693], [0.989, 9.475, 2.304], [5.11, 2.176, 7.88], [3.22, 1.119, 5.682], [0.247, 9.791, 4.882], [1.556, 6.126, 1.56], [9.678, 1.293, 6.533], [10.151, 4.286, 6.075], [0.996, 7.338, 6.556], [6.481, 6.76, 5.66], [6.318, 2.095, 3.052], [9.222, 6.508, 1.112], [2.175, 8.126, 4.244], [5.468, 4.35, 1.845], [1.522, 2.759, 4.439], [5.464, 4.891, 7.613], [0.492, 0.903, 0.056], [2.581, 8.545, 8.587], [2.017, 5.55, 4.896], [3.401, 1.727, 3.081], [1.212, 5.928, 9.141]], "Si": [[0.739, 8.782, 3.736], [5.687, 8.671, 2.045], [3.091, 2.325, 4.584], [7.211, 1.755, 4.362], [2.186, 7.039, 5.492]], "Sr": [[0.95, 1.815, 2.185], [1.386, 0.166, 7.165], [9.537, 9.434, 0.501], [6.182, 9.039, 5.12], [4.195, 0.634, 9.509], [5.198, 5.333, 4.084], [8.968, 4.802, 9.599], [8.897, 6.4, 5.511], [2.886, 8.01, 1.491], [3.16, 4.079, 7.564]]}}, "run_times": ["a learned potential's quench at 7 K/ps in LAMMPS, 4 melts to a run, 4 runs (398 to 400 atoms): 3,907 to 4,513 s each on 4 vCPUs (AMD EPYC).", "a learned potential's quench of 6 small cells in LAMMPS (81 atoms): 261 s on 4 vCPUs (AMD EPYC).", "r²SCAN relaxation, 6 runs (80 to 83 atoms): 29 to 86 s each on 16 vCPUs (AMD EPYC).", "r²SCAN single point, 6 runs (80 to 83 atoms): 8 to 12 s each on 16 vCPUs (AMD EPYC).", "HSE06 single point, 6 runs (80 to 83 atoms): 12 to 45 s each on 16 vCPUs (AMD EPYC, Intel Xeon)."]}